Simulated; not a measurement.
{"series": "Ordered monolayers: R–SO₃H → RSO₃* + H*; bare tetragonal SrTiO₃(001), TiO₂-ended; 4.95 molecules per nm²", "what_changes": "the tail", "about": "These values are gathered from the members' own records, and the series may have further members that aren't given here. A pair of members is compared in the methods that have both. The methods disagree on it if two put it in opposite orders, each by more than any stated margin, and it's otherwise too close to tell if one is within that margin. Signs are counted likewise. A percentage is null where the mean size is within the margin. Agreement between methods doesn't show that they're right.", "quantities": [{"quantity": "the energy of the equation, per molecule, in eV", "methods_and_checks": ["Plane-wave PAW DFT in VASP 6.6.1, at 0 K with no vibrations. rev-vdW-DF2 relaxed the structures, and r²SCAN+rVV10, optB88-vdW and BEEF-vdW are single points on those. These calculations missed our marks against measured monolayers, as their changes of work function are off by 69 to 87%, mostly too negative, and their energies are unchecked. A second, harder search of 55 random layers found a packing over 0.1 eV lower for 3 of them, by up to 0.3 eV (16%). It moved their changes of work function, which depend strongly on the packing, by about 0.14 eV (12%) on average, and by up to 1.6 eV."], "members": [{"member": "R = butyl", "rev-vdW-DF2": -2.27, "r²SCAN+rVV10": -2.56, "optB88-vdW": -2.57, "BEEF-vdW": -1.8}, {"member": "R = phenyl", "rev-vdW-DF2": -2.14, "r²SCAN+rVV10": -2.48, "optB88-vdW": -2.45, "BEEF-vdW": -1.53}, {"member": "R = octyl", "rev-vdW-DF2": -2.61, "r²SCAN+rVV10": -2.9, "optB88-vdW": -3.05, "BEEF-vdW": -2.06}, {"member": "R = dodecyl", "rev-vdW-DF2": -2.98, "r²SCAN+rVV10": -3.28, "optB88-vdW": -3.56, "BEEF-vdW": -2.34}, {"member": "R = octadecyl", "rev-vdW-DF2": -3.52, "r²SCAN+rVV10": -3.82, "optB88-vdW": -4.31, "BEEF-vdW": -2.72}], "agreement": {"margin": 0.1, "all methods": {"on_each_member's_sign": {"agree": 5, "disagree": 0}, "on_each_pair's_order": {"agree": 9, "disagree": 0, "too_close_to_tell": 1}}, "r²SCAN+rVV10 against rev-vdW-DF2": {"on_each_member's_sign": {"agree": 5, "disagree": 0}, "on_each_pair's_order": {"agree": 9, "disagree": 0, "too_close_to_tell": 1}, "mean_difference": -0.304, "mean_absolute_difference_as_percent_of_the_mean_size": 11.2, "mean_absolute_difference_in_changes_between_members_as_percent_of_their_mean_size": 3.2}, "optB88-vdW against rev-vdW-DF2": {"on_each_member's_sign": {"agree": 5, "disagree": 0}, "on_each_pair's_order": {"agree": 10, "disagree": 0}, "mean_difference": -0.484, "mean_absolute_difference_as_percent_of_the_mean_size": 17.9, "mean_absolute_difference_in_changes_between_members_as_percent_of_their_mean_size": 36.0}, "BEEF-vdW against rev-vdW-DF2": {"on_each_member's_sign": {"agree": 5, "disagree": 0}, "on_each_pair's_order": {"agree": 10, "disagree": 0}, "mean_difference": 0.614, "mean_absolute_difference_as_percent_of_the_mean_size": 22.7, "mean_absolute_difference_in_changes_between_members_as_percent_of_their_mean_size": 21.6}}}, {"quantity": "the change of work function, in eV", "methods_and_checks": ["Plane-wave PAW DFT in VASP 6.6.1, at 0 K with no vibrations. rev-vdW-DF2 relaxed the structures, and r²SCAN+rVV10, optB88-vdW and BEEF-vdW are single points on those. These calculations missed our marks against measured monolayers, as their changes of work function are off by 69 to 87%, mostly too negative, and their energies are unchecked. A second, harder search of 55 random layers found a packing over 0.1 eV lower for 3 of them, by up to 0.3 eV (16%). It moved their changes of work function, which depend strongly on the packing, by about 0.14 eV (12%) on average, and by up to 1.6 eV."], "members": [{"member": "R = butyl", "rev-vdW-DF2": -0.47, "r²SCAN+rVV10": -0.33, "optB88-vdW": -0.46, "BEEF-vdW": -0.36}, {"member": "R = phenyl", "rev-vdW-DF2": -0.92, "r²SCAN+rVV10": -0.8, "optB88-vdW": -0.91, "BEEF-vdW": -0.82}, {"member": "R = octyl", "rev-vdW-DF2": -0.36, "r²SCAN+rVV10": -0.22, "optB88-vdW": -0.35, "BEEF-vdW": -0.25}, {"member": "R = dodecyl", "rev-vdW-DF2": -0.42, "r²SCAN+rVV10": -0.28, "optB88-vdW": -0.41, "BEEF-vdW": -0.31}, {"member": "R = octadecyl", "rev-vdW-DF2": -0.42, "r²SCAN+rVV10": -0.28, "optB88-vdW": -0.41, "BEEF-vdW": -0.31}], "agreement": {"margin": 0.3, "all methods": {"on_each_member's_sign": {"agree": 2, "disagree": 0, "too_close_to_tell": 3}, "on_each_pair's_order": {"agree": 4, "disagree": 0, "too_close_to_tell": 6}}, "r²SCAN+rVV10 against rev-vdW-DF2": {"on_each_member's_sign": {"agree": 2, "disagree": 0, "too_close_to_tell": 3}, "on_each_pair's_order": {"agree": 4, "disagree": 0, "too_close_to_tell": 6}, "mean_difference": 0.136, "mean_absolute_difference_as_percent_of_the_mean_size": 26.3, "mean_absolute_difference_in_changes_between_members_as_percent_of_their_mean_size": null}, "optB88-vdW against rev-vdW-DF2": {"on_each_member's_sign": {"agree": 5, "disagree": 0}, "on_each_pair's_order": {"agree": 4, "disagree": 0, "too_close_to_tell": 6}, "mean_difference": 0.01, "mean_absolute_difference_as_percent_of_the_mean_size": 1.9, "mean_absolute_difference_in_changes_between_members_as_percent_of_their_mean_size": null}, "BEEF-vdW against rev-vdW-DF2": {"on_each_member's_sign": {"agree": 4, "disagree": 0, "too_close_to_tell": 1}, "on_each_pair's_order": {"agree": 4, "disagree": 0, "too_close_to_tell": 6}, "mean_difference": 0.108, "mean_absolute_difference_as_percent_of_the_mean_size": 20.8, "mean_absolute_difference_in_changes_between_members_as_percent_of_their_mean_size": null}}}]}